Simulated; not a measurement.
{"formula": "FrAuCl3", "space_group": "I4/mmm", "property": "orbital make-up of the electronic states", "method": {"name": "r²SCAN+rVV10, with Löwdin's projections of the states", "program": "our DFT code", "known_error": "In our tests on 61 crystals, our DFT code and VASP agreed within 0.05 eV on a centre and 1 point on a share nine times in ten, but another choice of orbitals often changes a share by 10 to 60% of itself, and typically moves a centre by 0.1 eV, or by 0.3 for an early metal's d and 0.7 for a metal's p."}, "notes": ["Our DFT code projects the states on free atoms' orbitals, made orthogonal by Löwdin's method, and our own script averages over energy, so counts and shares are approximate.", "A shell's centre is the mean energy of the middle 80% of its filled states, over all its element's atoms, and its marks are the means around their 10% and 90% points. Its count includes its share of the bonds, so a formally empty shell has one too.", "Energies are from the valence-band top, and states are counted down to −12 eV, or −17 for Cl 3p. A shell may have gaps between its marks, so its centre is a mean and needn't be a level. Weight in a distant band can pull a mark far out, and the centre too.", "The shares of the highest filled and the lowest empty state are means over any states that are degenerate with them. Those within 0.3 eV can differ, since a flatter band nearby can outweigh that state.", "The rest of the states lies in shells that aren't named, such as most elements' outer s, or in no orbital, as between the atoms. Most metals' empty p shells aren't projected on, so their neighbours' counts and shares take in part of that weight.", "These states are calculated without spin–orbit coupling, which would split Au 5d.", "The remaining notes are on the crystal's structure and ground state.", "Rough estimates, from structures that learned potentials relaxed, put some other structures of this formula higher, and DFT didn't calculate them.", "Nearly all the compounds of Fr from which the hull is built are copies of like elements' compounds, so a missing competing phase is likelier than usual."], "caution": "The crystal's structure or ground state is in some doubt; see the notes after the results.", "structure": {"cell": {"a": 7.396, "c": 10.868}, "sites": [["Fr", "4d", 0, 0.5, 0.25], ["Au", "2a", 0, 0, 0], ["Au", "2b", 0, 0, 0.5], ["Cl", "4e", 0, 0, 0.2125], ["Cl", "8h", 0.276, 0.276, 0]], "relaxed_in": "r²SCAN+rVV10", "starting_structure": "a guess, made by putting other elements into another crystal's structure, with its cell estimated from like compounds, by learned potentials and a fit to DFT's volumes"}, "values": {"filled_shells": {"Au 5d": {"electrons_per_atom": 9.3, "centre_eV": -3.28, "lower_mark_eV": -5.7, "upper_mark_eV": -1.2}, "Cl 3p": {"electrons_per_atom": 5.5, "centre_eV": -2.72, "lower_mark_eV": -5.4, "upper_mark_eV": -1.3}}, "shares_within_0.3_eV_of_the_valence_band_top_percent": {"Cl 3p": 39, "Au 5d": 38, "the rest": 23}, "shares_within_0.3_eV_of_the_conduction_band_bottom_percent": {"Cl 3p": 59, "Au 5d": 36, "the rest": 6}, "shares_of_the_highest_filled_state_percent": {"Cl 3p": 40, "Au 5d": 38, "the rest": 22}, "shares_of_the_lowest_empty_state_percent": {"Cl 3p": 60, "Au 5d": 35, "the rest": 6}}, "ground_state": {"method": "r²SCAN+rVV10", "program": "our DFT code", "energy_above_hull_meV_per_atom": 0, "magnetic_order": "none"}, "notes_on_the_results": {"notes": ["The remaining notes are on the crystal's structure and ground state.", "In our tests on compounds of Rh, Ir, Pd, Pt or Au with oxygen or a halogen, so narrow a gap in r²SCAN+rVV10 was typically 45 to 65% narrower than HSE06's, which may itself be too wide."]}, "run_times": {"this_property": ["Our DFT code, r²SCAN+rVV10 single point with density of states (10 atoms, 6×6×6 k-mesh, 10×10×10 k-mesh for the density of states): 19 s on 16 vCPUs (Intel Xeon)."]}}